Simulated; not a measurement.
{"formula": "Ba2Pt8Ge", "space_group": "Amm2", "property": "Bader charges", "method": {"name": "r²SCAN, with Bader's analysis of the density", "program": "our DFT code", "known_error": "In our tests on over 100 crystals, our DFT code's and VASP's mean charges of an element differed by 0.01 e in the median, and by about 0.3 e at most, in perchlorates, where our DFT code's match a calculation with all the electrons."}, "notes": ["Sites are numbered by element in the order of the structure's list, and are given only where an element's atoms differ by 0.05 e or more.", "A Bader charge is not an oxidation state: in a salt it's usually smaller, and in an alloy it also counts how the atoms share the space.", "Our own script averages the atoms' charges, and gives any maximum of the density on a bond between two like atoms of a non-metal or metalloid to those atoms.", "Electrons between the atoms, as in an electride, count as an atom's unless the density has a maximum there.", "The values leave out spin–orbit coupling."], "values": {"mean_charges_e": {"Ba": 1.35, "Pt": -0.41, "Ge": 0.59}, "charges_of_unlike_sites_e": {"Pt1": -0.49, "Pt2": -0.73, "Pt3": -0.32, "Pt4": -0.41, "Pt5": -0.3}, "mean_basin_volumes_Å3": {"Ba": 22.3, "Pt": 20.0, "Ge": 13.9}}, "structure": {"cell": {"a": 4.236, "b": 18.328, "c": 5.621}, "sites": [["Ba", "4d", 0, 0.1219, 0], ["Pt", "2a", 0, 0, 0.4955], ["Pt", "2b", 0.5, 0, 0.1563], ["Pt", "4d", 0, 0.2014, 0.4984], ["Pt", "4e", 0.5, 0.1128, 0.497], ["Pt", "4e", 0.5, 0.2495, 0.7473], ["Ge", "2b", 0.5, 0, 0.729]], "relaxed_in": "r²SCAN", "starting_structure": "a guess, made by putting other elements into another crystal's structure, and relaxing or resizing it with learned potentials"}, "ground_state": {"method": "r²SCAN", "program": "our DFT code", "energy_above_hull_meV_per_atom": 0, "magnetic_order": "none"}, "run_times": {"this_property": ["Our DFT code, r²SCAN single point with Bader charges (11 atoms, 432 k-points): 87 s on 4 vCPUs (AMD EPYC)."]}}